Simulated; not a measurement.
{"series": "Sn clusters on TiN(111), with a full layer of F in the places of the next N", "what_changes": "the number of atoms", "about": "These values are gathered from the members' own records, and the series may have further members that aren't given here. A pair of members is compared in the methods that have both. The methods disagree on it if two put it in opposite orders, each by more than any stated margin, and it's otherwise too close to tell if one is within that margin. Signs are counted likewise. A percentage is null where the mean size is within the margin. Agreement between methods doesn't show that they're right.", "quantities": [{"quantity": "binding of the last atom, against a lone adatom, in eV", "methods_and_checks": ["Slab DFT in our DFT code, on the lowest flat and heaped clusters that a search with learned potentials and DFT found. Each semilocal method relaxed those, and any hybrid's or VASP's values are single points. A positive binding is a gain. One that breaks or much stretches a bond of the slab counts as reacted, and is used only where no other was found, or where most clusters react. A cluster is heaped if an atom sits on top of others, or stands over 1.2 Å above one and clearly further from the slab, so an upright one counts. Any other is called flat, and can be tilted, puckered or even three-dimensional. Either may be a saddle. This method missed our own marks against measurements. In r²SCAN+rVV10, dimers' binding on metals had a median error of 47% (0.09 eV; always guessing the measured median gives 34%), too strong in 6 of 14, with the right sign in 10 of 11 changes over 0.1 eV. Lone atoms' binding, nearly all on metals, had a median error of 26% (0.53 eV; always guessing the measured median gives 15%), too strong in 21 of 26, with the right sign in 48 of 62 changes over 0.1 eV. Whether the flat cluster of six is the lower gave the observed wetting in 50 of 59 pairs, and wrongly said 'wets' in 9 and 'does not wet' in 0, while guessing that metals alone are wetted gets 50. No nitride, silica or passivated face was among these. The search can miss a form's lowest cluster, and the slab, its mesh or a sheet's cell can be too small. A search of twice the effort from another seed, on 25 random pairs whose surface mostly stays intact, ended over 0.1 eV lower for 8 of 129 structures and as much higher for 1 (by at most 1.2 eV, or 11% of that one's binding against free atoms). It found 6 forms that the first hadn't, and missed 3. With a denser mesh (and a metal one layer thicker) or a wider sheet, the binding per atom of 12 clusters of four against free atoms moved by at most 0.09 eV (2%). Heaped less flat moved by at most 0.11 eV (10% of its mean size), but for one case whose new search missed the lowest heap, by 2.0 eV."], "members": [{"member": "2 atoms", "note": "Its own record lists doubts.", "r²SCAN+rVV10": 2.09, "RPBE": 2.21, "PBEsol": 2.34}, {"member": "3 atoms", "note": "Its own record lists doubts.", "r²SCAN+rVV10": 2.79, "RPBE": 2.62, "PBEsol": 3.02}, {"member": "4 atoms", "note": "Its own record lists doubts.", "r²SCAN+rVV10": 3.29, "RPBE": 3.11, "PBEsol": 3.61}], "agreement": {"margin": 0.05, "all methods": {"on_each_member's_sign": {"agree": 3, "disagree": 0}, "on_each_pair's_order": {"agree": 3, "disagree": 0}}, "RPBE against r²SCAN+rVV10": {"on_each_member's_sign": {"agree": 3, "disagree": 0}, "on_each_pair's_order": {"agree": 3, "disagree": 0}, "mean_difference": -0.0767, "mean_absolute_difference_as_percent_of_the_mean_size": 5.8, "mean_absolute_difference_in_changes_between_members_as_percent_of_their_mean_size": 25.0}, "PBEsol against r²SCAN+rVV10": {"on_each_member's_sign": {"agree": 3, "disagree": 0}, "on_each_pair's_order": {"agree": 3, "disagree": 0}, "mean_difference": 0.267, "mean_absolute_difference_as_percent_of_the_mean_size": 9.8, "mean_absolute_difference_in_changes_between_members_as_percent_of_their_mean_size": 7.5}}}, {"quantity": "heaped less flat, for the whole cluster (positive if flat is lower), in eV", "methods_and_checks": ["Slab DFT in our DFT code, on the lowest flat and heaped clusters that a search with learned potentials and DFT found. Each semilocal method relaxed those, and any hybrid's or VASP's values are single points. A positive binding is a gain. One that breaks or much stretches a bond of the slab counts as reacted, and is used only where no other was found, or where most clusters react. A cluster is heaped if an atom sits on top of others, or stands over 1.2 Å above one and clearly further from the slab, so an upright one counts. Any other is called flat, and can be tilted, puckered or even three-dimensional. Either may be a saddle. This method missed our own marks against measurements. In r²SCAN+rVV10, dimers' binding on metals had a median error of 47% (0.09 eV; always guessing the measured median gives 34%), too strong in 6 of 14, with the right sign in 10 of 11 changes over 0.1 eV. Lone atoms' binding, nearly all on metals, had a median error of 26% (0.53 eV; always guessing the measured median gives 15%), too strong in 21 of 26, with the right sign in 48 of 62 changes over 0.1 eV. Whether the flat cluster of six is the lower gave the observed wetting in 50 of 59 pairs, and wrongly said 'wets' in 9 and 'does not wet' in 0, while guessing that metals alone are wetted gets 50. No nitride, silica or passivated face was among these. The search can miss a form's lowest cluster, and the slab, its mesh or a sheet's cell can be too small. A search of twice the effort from another seed, on 25 random pairs whose surface mostly stays intact, ended over 0.1 eV lower for 8 of 129 structures and as much higher for 1 (by at most 1.2 eV, or 11% of that one's binding against free atoms). It found 6 forms that the first hadn't, and missed 3. With a denser mesh (and a metal one layer thicker) or a wider sheet, the binding per atom of 12 clusters of four against free atoms moved by at most 0.09 eV (2%). Heaped less flat moved by at most 0.11 eV (10% of its mean size), but for one case whose new search missed the lowest heap, by 2.0 eV."], "members": [{"member": "3 atoms", "note": "Its own record lists doubts.", "r²SCAN+rVV10": 0.08, "RPBE": 0.0, "PBEsol": 0.01}, {"member": "4 atoms", "note": "Its own record lists doubts.", "r²SCAN+rVV10": 0.27, "RPBE": 0.02, "PBEsol": 0.04}], "agreement": {"margin": 0.05, "all methods": {"on_each_member's_sign": {"agree": 0, "disagree": 0, "too_close_to_tell": 2}, "on_each_pair's_order": {"agree": 0, "disagree": 0, "too_close_to_tell": 1}}, "RPBE against r²SCAN+rVV10": {"on_each_member's_sign": {"agree": 0, "disagree": 0, "too_close_to_tell": 2}, "on_each_pair's_order": {"agree": 0, "disagree": 0, "too_close_to_tell": 1}, "mean_difference": -0.165, "mean_absolute_difference_as_percent_of_the_mean_size": 94.3, "mean_absolute_difference_in_changes_between_members_as_percent_of_their_mean_size": 89.5}, "PBEsol against r²SCAN+rVV10": {"on_each_member's_sign": {"agree": 0, "disagree": 0, "too_close_to_tell": 2}, "on_each_pair's_order": {"agree": 0, "disagree": 0, "too_close_to_tell": 1}, "mean_difference": -0.15, "mean_absolute_difference_as_percent_of_the_mean_size": 85.7, "mean_absolute_difference_in_changes_between_members_as_percent_of_their_mean_size": 84.2}}}]}